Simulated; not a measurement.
{"material": "F-43m ZnSe(110) on P6₃22 SrTa₄O₁₁(11-20)", "family": "junctions of semiconductors and insulators", "design": {"substrate": "SrTa4O11", "film": "ZnSe", "fit": 1}, "method": "One abrupt interface between two stoichiometric slabs in vacuum, at 0 K, with the film strained to the substrate. Indices are on the axes of each space group's standard setting. Each crystal was relaxed beforehand in r²SCAN+rVV10 in VASP. The learned potential PET-MAD ranked its faces and endings, and with D3 chose the arrangement, and but for magnetic metals and some other magnets set the film's thinning and inner displacements and each slab's far face, which DFT holds as they are. r²SCAN+rVV10 in our DFT code (PAW, 480 eV, dipole correction) relaxed up to 6 Å on each side of the interface, and the same atoms of each slab alone, for up to three pairs of endings. The values are those of the pair with the highest work of separation less the cost of its two cuts, which is the potential's less what the bare slabs gain in DFT. That pair's bare substrate is then looked up in a table, made once beforehand, of the slabs that this library's calculations relaxed for the same cut of that face. The lowest in the same cell and on the same k-mesh is taken, unless one on another mesh, or in a smaller cell that tiles this one, is clearly lower. Any with more paired anions is passed over. The table's slab is run as it stands, in this cell and on this k-mesh, and here it's 0.21 J/m² lower than the search's own. So the work of separation, the substrate's bare levels and the dipole are that slab's. The bare film is the search's own, and may not be its lowest. The field that carries the joined cell's band edges to the interface is still fitted with the search's own slab. Band edges are those of the unstrained bulk crystals in HSE06, plus any spin–orbit shift, lined up by the atoms' potentials in each slab's middle, and followed to the interface along any field there. The spin–orbit shifts of SrTa₄O₁₁ and ZnSe are from r²SCAN in VASP.", "check_against_measurements": {"summary": "The valence offsets were compared with published measurements on 103 pairs, whatever face was measured, and the conduction offsets on 40, many of them derived from measured gaps. They were 0.91 and 0.93 eV off (root mean square). Half of the valence offsets were within 0.38 eV, but 19 missed by over 1 eV, and the worst by 3.9 eV. Sorted afterwards, those with a face that is said to be made neutral by a partly filled plane, or with a warning of a field, did no better than predicting no change, and those with a gap of over 6 eV were about 1.2 eV off. The work and the dipole are unchecked. About a fifth of the library was added after this comparison: most of its magnets, ordered alloys and semimetals, every crystal of over 24 atoms, and those with Pr, Nd or a noble gas.", "properties": {"valence offset": {"bar": "missed, with a mean error in a change of 0.92 eV, against a bar of 0.35 and 1.76 for predicting no change", "least_change_taken_as_resolved": "0.95 eV"}, "conduction offset": {"bar": "missed, with a mean error in a change of 0.70 eV, against a bar of 0.35 and 1.42 for predicting no change", "least_change_taken_as_resolved": "0.95 eV"}}}, "known_limit": "Our DFT code often warns that a k-mesh, which is shifted off Γ, lacks the crystal's symmetry. For 107 bulk crystals with that warning, the HSE06 gaps were within 0.1 eV of VASP's. Its effect on the slabs is untested.", "warnings": ["Only those faces of SrTa₄O₁₁ that have small cells were tried, so it may have one of lower energy.", "Nothing tests how far the two crystals would react in time, or whether this interface could be grown. Other faces, endings or oxygen contents can give very different values."], "caution": "Some of these results are doubtful; see the notes after them.", "substrate": {"formula": "SrTa4O11", "space_group": "P6_322", "lattice_lengths_A": [6.243, 6.243, 12.349], "face": "(11-20)", "cells_in_the_ending": 1, "outer_planes_before_relaxing": "TaO₄, Sr₂Ta₂O₄ at 0.9 Å, TaO₄ at 1.6 Å, Ta₂O₂ at 1.9 Å (the cut goes through a plane of Ta₃O₆, and leaves it partly filled, with TaO₄)", "on_the_relaxed_bare_face": "each element's outermost atom lies at a depth of 0.0 Å for O, 1.2 Å for Ta and 1.5 Å for Sr", "hse06_gap_eV": 4.9, "r2scan_rvv10_gap_without_spin_orbit_coupling_eV": 4.09, "spin_orbit_coupling_included": true, "bare_ionisation_energy_eV": 7.58, "bare_electron_affinity_eV": 2.68}, "film": {"formula": "ZnSe", "space_group": "F-43m", "lattice_lengths_A": [5.645, 5.645, 5.645], "face": "(110)", "cells_in_the_ending": 1, "outer_planes_before_relaxing": "ZnSe, ZnSe at 2.0 Å", "on_the_relaxed_bare_face": "each element's outermost atom lies at a depth of 0.0 Å for Se and 0.6 Å for Zn", "note": "The lattice lengths are the unstrained crystal's, and the bare levels the strained film's.", "hse06_gap_eV": 2.34, "r2scan_rvv10_gap_without_spin_orbit_coupling_eV": 1.87, "spin_orbit_coupling_included": true, "bare_ionisation_energy_eV": 6.14, "bare_electron_affinity_eV": 3.8}, "fit": "6 cells of ZnSe(110) on 1 of SrTa₄O₁₁(11-20), with [001] along [1-100], in 133.5 Å² and 312 atoms; the film is strained by +3.1% and −4.2% in the plane and +1.2% along its normal", "values": {"valence_offset_eV": 2.01, "conduction_offset_eV": -0.55, "work_of_separation_J_per_m2": 0.5, "shortest_distance_across_A": 1.88, "interface_dipole_eV": 0.57, "alignment": "straddling (type I), with the lower conduction edge in ZnSe and the higher valence edge in ZnSe"}, "standard_errors": {"valence_offset_eV": 0.17, "conduction_offset_eV": 0.17, "work_of_separation_J_per_m2": 0.1, "shortest_distance_across_A": 0.01, "interface_dipole_eV": 0.04}, "definitions": {"valence_offset_eV": "The film's valence edge less the substrate's.", "conduction_offset_eV": "The film's conduction edge less the substrate's.", "work_of_separation_J_per_m2": "The energy to part the interface into two relaxed slabs, with the film still strained.", "shortest_distance_across_A": "The shortest distance between an atom of the substrate and one of the film.", "interface_dipole_eV": "How far joining raises the film's levels against the substrate's, from where a common vacuum level puts them.", "standard_errors": "Rough allowances for tied endings or joined cells, a field in a slab, charge in r²SCAN's bands or a semimetal's gap on the k-mesh. They aren't statistical, and leave out the method's own error."}, "search": ["the learned potential PET-MAD, with D3's dispersion, relaxed 30 placings of 3 pairs of endings, and has a work of separation of 0.70 J/m² for this one, against its own bare slabs", "SrTa₄O₁₁ ends, before relaxing and in one cell of its face, in TaO₄, Sr₂Ta₂O₄ at 0.9 Å, TaO₄ at 1.6 Å, Ta₂O₂ at 1.9 Å (the cut goes through a plane of Ta₃O₆, and leaves it partly filled, with TaO₄)", "ZnSe ends, before relaxing and in one cell of its face, in ZnSe, ZnSe at 2.0 Å"], "other_endings": ["with SrTa₄O₁₁ ending in O₃, Ta₃O₂ at 0.5 Å, O₄ at 0.9 Å, Sr₂Ta₂O₄ at 1.5 Å (the cut goes through a plane of O₆, and leaves it partly filled, with O₃), the search's own cells rank 0.00 J/m² behind in the same DFT, and that pair was taken no further", "with SrTa₄O₁₁ ending in Ta₂O₂, O₆ at 0.6 Å, Ta₃O₂ at 1.2 Å, O₄ at 1.5 Å (the cut goes through a plane of Ta₃O₄, and leaves it partly filled, with Ta₂O₂), the search's own cells rank 0.22 J/m² behind in the same DFT, and that pair was taken no further", "another pair of endings ties with the first, in this ranking or in the potential's alone, so its values could have come first"], "bonding": "shortest distance across 1.88 Å (Zn–O, the film's atom first); contacts within 1.17 times their covalent radii and 0.7 Å of both atoms' shortest: Zn–O 4.5 per nm² at 1.88–2.15 Å, Se–Ta 2.2 per nm² at 2.69–3.09 Å, Se–Sr 1.5 per nm² at 3.00–3.13 Å", "structure": {"cell_A": [[10.814, 0.0, 0.0], [0.0, 12.349, 0.0], [0.0, 0.0, 53.76]], "symbols": "O O Ta Ta O O O O O O Ta Ta O O Ta O O O O Sr Sr Ta Ta O O O O O O O O Ta O O Ta Ta O O O O O O Ta Ta O O Ta O O O O Sr Sr Ta Ta O O O O O O O O Ta O O Ta Ta O O O O O O Ta Ta O O Ta O O O O Sr Sr Ta Ta O O O O O O O O Ta O O Ta Ta O O O O O O Ta Ta O O Ta O O O O Sr Sr Ta Ta O O O O O O O O Ta O O Ta Ta O O O O O O Ta Ta O O Ta O O O O Sr Sr Ta Ta O O O O O O O O Ta O O Ta Ta O O O O O O Ta Ta O O Ta O O O O Sr Sr Ta Ta O O O O O O O O Ta Zn Se Zn Se Zn Se Zn Se Zn Se Zn Se Zn Se Zn Se Zn Se Zn Se Zn Se Zn Se Zn Se Zn Se Zn Se Zn Se Zn Se Zn Se Zn Se Zn Se Zn Se Zn Se Zn Se Zn Se Zn Se Zn Se Zn Se Zn Se Zn Se Zn Se Zn Se Zn Se Zn Se Zn Se Zn Se Zn Se Zn Se Zn Se Zn Se Zn Se Zn Se Zn Se Zn Se Zn Se Zn Se Zn Se Zn Se Zn Se Zn Se Zn Se Zn Se Zn Se Zn Se Zn Se Zn Se Zn Se Zn Se Zn Se Zn Se Zn Se", "substrate_atoms": 192, "positions_from_the_learned_potential_A": [[8.73, 7.57, 7.31], [2.03, 4.92, 7.17], [8.78, 6.13, 8.34], [1.93, 6.27, 8.33], [10.76, 6.16, 8.66], [1.9, 8.2, 8.19], [8.76, 4.19, 8.16], [2.82, 1.15, 7.85], [7.8, 11.06, 8.0], [5.34, 0.02, 8.41], [7.13, 0.04, 8.99], [3.54, 12.29, 8.98], [7.7, 1.8, 8.8], [2.98, 10.53, 8.83], [10.78, 0.02, 9.66], [6.93, 6.25, 9.07], [3.68, 6.19, 9.19], [10.37, 1.72, 8.97], [0.31, 10.62, 9.07], [1.66, 3.03, 8.8], [8.95, 9.31, 9.29], [1.79, 9.23, 9.83], [8.83, 3.13, 9.78], [1.79, 0.53, 10.06], [8.98, 6.78, 10.18], [1.67, 5.4, 10.1], [8.95, 11.9, 10.07], [0.35, 8.09, 10.48], [10.28, 4.21, 10.47], [4.03, 0.09, 10.9], [6.68, 12.23, 10.88], [10.75, 6.11, 10.91], [2.99, 8.12, 10.84], [7.61, 4.27, 10.77], [3.31, 6.11, 11.09], [7.1, 6.24, 10.96], [5.27, 6.2, 11.34], [7.27, 8.12, 11.48], [3.47, 4.24, 11.54], [8.72, 1.86, 11.4], [1.96, 10.52, 11.42], [10.79, 0.05, 11.63], [2.02, 0.03, 12.05], [8.76, 12.35, 12.06], [2.34, 1.9, 12.2], [8.45, 10.45, 12.14], [5.38, 12.35, 12.35], [1.4, 6.25, 12.3], [9.63, 6.03, 12.45], [5.09, 1.91, 12.57], [5.72, 10.44, 12.59], [7.24, 3.15, 13.06], [3.55, 9.22, 13.05], [7.21, 9.23, 13.08], [3.59, 3.1, 13.09], [7.2, 0.49, 13.16], [3.62, 6.61, 13.11], [7.19, 5.78, 13.05], [3.59, 11.85, 13.16], [5.74, 8.08, 13.75], [5.07, 4.27, 13.75], [9.48, 0.0, 13.9], [1.33, 0.0, 13.9], [5.41, 6.17, 14.02], [8.48, 8.08, 14.09], [2.34, 4.27, 14.09], [8.88, 6.17, 14.25], [1.94, 6.17, 14.25], [10.81, 6.17, 14.67], [2.0, 8.08, 14.67], [8.81, 4.27, 14.67], [3.41, 1.91, 14.71], [7.41, 10.44, 14.71], [5.41, 0.0, 14.71], [7.34, 0.0, 15.13], [3.47, 0.0, 15.13], [7.74, 1.91, 15.29], [3.07, 10.44, 15.29], [10.81, 0.0, 15.36], [6.74, 6.17, 15.48], [4.07, 6.17, 15.48], [10.48, 1.91, 15.63], [0.34, 10.44, 15.63], [1.8, 3.09, 16.25], [9.01, 9.26, 16.25], [1.8, 9.26, 16.25], [9.01, 3.09, 16.25], [1.8, 0.43, 16.25], [9.01, 6.6, 16.25], [1.8, 5.75, 16.25], [9.01, 11.92, 16.25], [0.34, 8.08, 16.87], [10.48, 4.27, 16.87], [4.07, 0.0, 17.02], [6.74, 0.0, 17.02], [10.81, 6.17, 17.14], [3.07, 8.08, 17.21], [7.74, 4.27, 17.21], [3.47, 6.17, 17.37], [7.34, 6.17, 17.37], [5.41, 6.17, 17.79], [7.41, 8.08, 17.79], [3.41, 4.27, 17.79], [8.81, 1.91, 17.83], [2.0, 10.44, 17.83], [10.81, 0.0, 17.83], [1.94, 0.0, 18.25], [8.88, 0.0, 18.25], [2.34, 1.91, 18.41], [8.48, 10.44, 18.41], [5.41, 0.0, 18.48], [1.33, 6.17, 18.6], [9.48, 6.17, 18.6], [5.07, 1.91, 18.75], [5.74, 10.44, 18.75], [7.21, 3.09, 19.37], [3.6, 9.26, 19.37], [7.21, 9.26, 19.37], [3.6, 3.09, 19.37], [7.21, 0.43, 19.37], [3.6, 6.6, 19.37], [7.21, 5.75, 19.37], [3.6, 11.92, 19.37], [5.74, 8.08, 19.99], [5.07, 4.27, 19.99], [9.48, 0.0, 20.14], [1.33, 0.0, 20.14], [5.41, 6.17, 20.26], [8.48, 8.08, 20.33], [2.34, 4.27, 20.33], [8.88, 6.17, 20.49], [1.94, 6.17, 20.49], [0.01, 6.18, 20.81], [2.04, 8.1, 20.95], [8.85, 4.23, 20.9], [3.38, 1.94, 20.96], [7.42, 10.42, 20.96], [5.39, 0.01, 20.91], [7.34, 12.33, 21.37], [3.44, 0.03, 21.34], [7.78, 1.88, 21.55], [3.07, 10.47, 21.57], [10.81, 12.33, 21.63], [6.79, 6.15, 21.74], [4.1, 6.19, 21.77], [10.53, 1.91, 21.86], [0.33, 10.42, 21.86], [1.83, 3.11, 22.51], [9.04, 9.24, 22.47], [1.77, 9.26, 22.48], [9.09, 3.07, 22.42], [1.8, 0.42, 22.51], [9.04, 6.65, 22.44], [1.84, 5.69, 22.46], [8.99, 11.91, 22.53], [0.36, 8.09, 23.14], [10.49, 4.25, 23.13], [4.06, 0.22, 23.24], [6.62, 12.25, 23.17], [0.02, 6.17, 23.59], [3.14, 8.16, 23.48], [7.72, 4.17, 23.39], [3.33, 6.3, 23.65], [7.53, 6.05, 23.6], [5.43, 6.21, 24.03], [7.42, 8.06, 24.2], [3.48, 4.32, 24.34], [8.86, 1.89, 24.12], [2.03, 10.41, 24.11], [0.04, 12.31, 24.03], [2.09, 12.28, 24.57], [9.07, 0.06, 24.62], [2.4, 1.98, 24.76], [8.52, 10.44, 24.79], [5.4, 0.03, 24.65], [1.48, 6.17, 24.75], [9.36, 6.17, 24.73], [5.1, 2.01, 25.2], [5.72, 10.34, 24.93], [7.37, 3.09, 25.56], [3.48, 9.28, 25.74], [7.15, 9.35, 25.49], [3.63, 3.05, 25.66], [7.07, 0.37, 25.63], [3.72, 6.78, 25.6], [7.13, 5.51, 25.5], [3.83, 11.88, 25.62], [5.88, 8.05, 26.53], [4.91, 4.41, 26.73], [9.51, 0.1, 26.48], [1.35, 12.3, 26.19], [5.44, 6.18, 26.02], [3.78, 10.33, 45.98], [4.84, 0.04, 46.59], [0.65, 8.27, 44.48], [2.0, 10.33, 44.38], [3.38, 10.33, 42.37], [4.72, 8.27, 42.41], [0.67, 8.26, 40.37], [2.0, 10.32, 40.37], [3.37, 10.32, 38.35], [4.7, 8.26, 38.35], [0.67, 8.26, 36.33], [2.0, 10.32, 36.33], [3.37, 10.32, 34.31], [4.7, 8.26, 34.31], [0.69, 8.28, 32.35], [2.0, 10.33, 32.29], [3.32, 10.51, 30.2], [4.67, 8.36, 30.29], [0.97, 8.18, 28.89], [1.89, 10.21, 28.26], [9.18, 10.33, 45.98], [10.25, 0.04, 46.59], [6.06, 8.27, 44.48], [7.4, 10.33, 44.38], [8.79, 10.33, 42.37], [10.13, 8.27, 42.41], [6.07, 8.26, 40.37], [7.41, 10.32, 40.37], [8.78, 10.32, 38.35], [10.11, 8.26, 38.35], [6.07, 8.26, 36.33], [7.41, 10.32, 36.33], [8.78, 10.32, 34.31], [10.11, 8.26, 34.31], [6.07, 8.31, 32.29], [7.41, 10.37, 32.25], [8.91, 10.37, 30.34], [10.0, 8.19, 30.42], [6.35, 8.14, 28.62], [7.78, 10.06, 28.0], [3.78, 2.1, 45.98], [4.84, 4.16, 46.59], [0.65, 0.04, 44.48], [2.0, 2.1, 44.38], [3.38, 2.1, 42.37], [4.72, 0.04, 42.41], [0.67, 0.03, 40.37], [2.0, 2.09, 40.37], [3.37, 2.09, 38.35], [4.7, 0.03, 38.35], [0.67, 0.03, 36.33], [2.0, 2.09, 36.33], [3.37, 2.09, 34.31], [4.7, 0.03, 34.31], [0.68, 0.04, 32.25], [2.04, 2.06, 32.22], [3.45, 1.99, 30.14], [4.82, 0.02, 30.05], [0.26, 12.12, 27.71], [2.3, 2.38, 27.92], [9.18, 2.1, 45.98], [10.25, 4.16, 46.59], [6.06, 0.04, 44.48], [7.4, 2.1, 44.38], [8.79, 2.1, 42.37], [10.13, 0.04, 42.41], [6.07, 0.03, 40.37], [7.41, 2.09, 40.37], [8.78, 2.09, 38.35], [10.11, 0.03, 38.35], [6.07, 0.03, 36.33], [7.41, 2.09, 36.33], [8.78, 2.09, 34.31], [10.11, 0.03, 34.31], [5.94, 0.04, 32.17], [7.41, 2.06, 32.32], [8.85, 2.07, 30.36], [10.21, 0.06, 30.06], [7.7, 0.09, 27.47], [7.48, 2.25, 28.43], [3.78, 6.22, 45.98], [4.84, 8.28, 46.59], [0.65, 4.16, 44.48], [2.0, 6.22, 44.38], [3.38, 6.21, 42.37], [4.72, 4.15, 42.41], [0.67, 4.15, 40.37], [2.0, 6.21, 40.37], [3.37, 6.21, 38.35], [4.7, 4.15, 38.35], [0.67, 4.15, 36.33], [2.0, 6.21, 36.33], [3.37, 6.21, 34.31], [4.7, 4.15, 34.31], [0.74, 4.12, 32.36], [2.0, 6.23, 32.32], [3.35, 6.28, 30.28], [4.59, 4.17, 30.45], [1.15, 4.28, 28.74], [2.15, 6.31, 28.17], [9.18, 6.22, 45.98], [10.25, 8.28, 46.59], [6.06, 4.16, 44.48], [7.4, 6.22, 44.38], [8.79, 6.21, 42.37], [10.13, 4.15, 42.41], [6.07, 4.15, 40.37], [7.41, 6.21, 40.37], [8.78, 6.21, 38.35], [10.11, 4.15, 38.35], [6.07, 4.15, 36.33], [7.41, 6.21, 36.33], [8.78, 6.21, 34.31], [10.11, 4.15, 34.31], [6.1, 4.12, 32.33], [7.35, 6.21, 32.37], [8.73, 6.08, 30.41], [10.2, 4.12, 30.34], [5.98, 4.18, 28.55], [7.52, 6.06, 28.35]], "relaxed_positions_A": [[8.73, 7.57, 7.31], [2.03, 4.92, 7.17], [8.78, 6.13, 8.34], [1.93, 6.27, 8.33], [10.76, 6.16, 8.66], [1.9, 8.2, 8.19], [8.76, 4.19, 8.16], [2.82, 1.15, 7.85], [7.8, 11.06, 8.0], [5.34, 0.02, 8.41], [7.13, 0.04, 8.99], [3.54, 12.29, 8.98], [7.7, 1.8, 8.8], [2.98, 10.53, 8.83], [10.78, 0.02, 9.66], [6.93, 6.25, 9.07], [3.68, 6.19, 9.19], [10.37, 1.72, 8.97], [0.31, 10.62, 9.07], [1.66, 3.03, 8.8], [8.95, 9.31, 9.29], [1.79, 9.23, 9.83], [8.83, 3.13, 9.78], [1.79, 0.53, 10.06], [8.98, 6.78, 10.18], [1.67, 5.4, 10.1], [8.95, 11.9, 10.07], [0.35, 8.09, 10.48], [10.28, 4.21, 10.47], [4.03, 0.09, 10.9], [6.68, 12.23, 10.88], [10.75, 6.11, 10.91], [2.99, 8.12, 10.84], [7.61, 4.27, 10.77], [3.31, 6.11, 11.09], [7.1, 6.24, 10.96], [5.27, 6.2, 11.34], [7.27, 8.12, 11.48], [3.47, 4.24, 11.54], [8.72, 1.86, 11.4], [1.96, 10.52, 11.42], [10.79, 0.05, 11.63], [2.02, 0.03, 12.05], [8.76, 12.35, 12.06], [2.34, 1.9, 12.2], [8.45, 10.45, 12.14], [5.38, 12.35, 12.35], [1.4, 6.25, 12.3], [9.63, 6.03, 12.45], [5.09, 1.91, 12.57], [5.72, 10.44, 12.59], [7.24, 3.15, 13.06], [3.55, 9.22, 13.05], [7.21, 9.23, 13.08], [3.59, 3.1, 13.09], [7.2, 0.49, 13.16], [3.62, 6.61, 13.11], [7.19, 5.78, 13.05], [3.59, 11.85, 13.16], [5.74, 8.08, 13.75], [5.07, 4.27, 13.75], [9.48, 0.0, 13.9], [1.33, 0.0, 13.9], [5.41, 6.17, 14.02], [8.48, 8.08, 14.09], [2.34, 4.27, 14.09], [8.88, 6.17, 14.25], [1.94, 6.17, 14.25], [10.81, 6.17, 14.67], [2.0, 8.08, 14.67], [8.81, 4.27, 14.67], [3.41, 1.91, 14.71], [7.41, 10.44, 14.71], [5.41, 0.0, 14.71], [7.34, 0.0, 15.13], [3.47, 0.0, 15.13], [7.74, 1.91, 15.29], [3.07, 10.44, 15.29], [10.81, 0.0, 15.36], [6.74, 6.17, 15.48], [4.07, 6.17, 15.48], [10.48, 1.91, 15.63], [0.34, 10.44, 15.63], [1.8, 3.09, 16.25], [9.01, 9.26, 16.25], [1.8, 9.26, 16.25], [9.01, 3.09, 16.25], [1.8, 0.43, 16.25], [9.01, 6.6, 16.25], [1.8, 5.75, 16.25], [9.01, 11.92, 16.25], [0.34, 8.08, 16.87], [10.48, 4.27, 16.87], [4.07, 0.0, 17.02], [6.74, 0.0, 17.02], [10.81, 6.17, 17.14], [3.07, 8.08, 17.21], [7.74, 4.27, 17.21], [3.47, 6.17, 17.37], [7.34, 6.17, 17.37], [5.41, 6.17, 17.79], [7.41, 8.08, 17.79], [3.41, 4.27, 17.79], [8.81, 1.91, 17.83], [2.0, 10.44, 17.83], [10.81, 0.0, 17.83], [1.94, 0.0, 18.25], [8.88, 0.0, 18.25], [2.34, 1.91, 18.41], [8.48, 10.44, 18.41], [5.41, 0.0, 18.48], [1.33, 6.17, 18.6], [9.48, 6.17, 18.6], [5.07, 1.91, 18.75], [5.74, 10.44, 18.75], [7.21, 3.09, 19.37], [3.6, 9.26, 19.37], [7.21, 9.26, 19.37], [3.6, 3.09, 19.37], [7.21, 0.43, 19.37], [3.6, 6.6, 19.37], [7.21, 5.75, 19.37], [3.6, 11.92, 19.37], [5.74, 8.08, 19.99], [5.07, 4.27, 19.99], [9.48, 0.0, 20.14], [1.33, 0.0, 20.14], [5.41, 6.17, 20.26], [8.48, 8.08, 20.33], [2.34, 4.27, 20.33], [8.88, 6.17, 20.49], [1.94, 6.17, 20.49], [0.01, 6.18, 20.83], [2.03, 8.1, 20.95], [8.87, 4.23, 20.89], [3.39, 1.94, 20.95], [7.42, 10.42, 20.96], [5.4, 0.01, 20.9], [7.35, 12.33, 21.36], [3.45, 0.02, 21.34], [7.78, 1.88, 21.55], [3.09, 10.47, 21.57], [10.82, 12.33, 21.64], [6.8, 6.15, 21.73], [4.1, 6.19, 21.76], [10.54, 1.91, 21.85], [0.34, 10.42, 21.85], [1.85, 3.1, 22.52], [9.04, 9.25, 22.47], [1.78, 9.27, 22.48], [9.1, 3.08, 22.41], [1.81, 0.43, 22.51], [9.04, 6.66, 22.44], [1.85, 5.68, 22.46], [9.0, 11.9, 22.53], [0.37, 8.1, 23.16], [10.5, 4.24, 23.14], [4.08, 0.24, 23.23], [6.63, 12.24, 23.16], [0.03, 6.17, 23.59], [3.15, 8.16, 23.46], [7.73, 4.17, 23.37], [3.34, 6.3, 23.65], [7.53, 6.05, 23.6], [5.43, 6.21, 24.04], [7.42, 8.06, 24.18], [3.48, 4.32, 24.34], [8.88, 1.89, 24.1], [2.02, 10.41, 24.11], [0.04, 12.31, 24.0], [2.1, 12.29, 24.57], [9.08, 0.06, 24.62], [2.41, 1.97, 24.75], [8.53, 10.44, 24.8], [5.41, 0.02, 24.64], [1.49, 6.19, 24.73], [9.36, 6.15, 24.71], [5.1, 2.0, 25.2], [5.73, 10.35, 24.93], [7.37, 3.07, 25.55], [3.49, 9.27, 25.73], [7.16, 9.34, 25.48], [3.63, 3.05, 25.66], [7.08, 0.39, 25.61], [3.74, 6.78, 25.6], [7.13, 5.49, 25.49], [3.83, 11.85, 25.6], [5.9, 8.05, 26.52], [4.92, 4.4, 26.72], [9.51, 0.11, 26.47], [1.35, 12.32, 26.19], [5.46, 6.18, 26.03], [3.76, 10.35, 45.99], [4.82, 0.05, 46.6], [0.63, 8.29, 44.49], [1.98, 10.34, 44.39], [3.36, 10.34, 42.38], [4.7, 8.28, 42.42], [0.65, 8.28, 40.38], [1.99, 10.33, 40.38], [3.35, 10.33, 38.36], [4.69, 8.28, 38.36], [0.65, 8.28, 36.34], [1.99, 10.33, 36.34], [3.35, 10.33, 34.32], [4.69, 8.28, 34.32], [0.68, 8.29, 32.36], [1.99, 10.34, 32.29], [3.29, 10.52, 30.21], [4.66, 8.38, 30.29], [0.94, 8.18, 28.88], [1.87, 10.22, 28.24], [9.17, 10.35, 45.99], [10.23, 0.05, 46.6], [6.04, 8.29, 44.49], [7.39, 10.34, 44.39], [8.77, 10.34, 42.38], [10.11, 8.28, 42.42], [6.06, 8.28, 40.38], [7.39, 10.33, 40.38], [8.76, 10.33, 38.36], [10.1, 8.28, 38.36], [6.06, 8.28, 36.34], [7.39, 10.33, 36.34], [8.76, 10.33, 34.32], [10.1, 8.28, 34.32], [6.06, 8.32, 32.3], [7.39, 10.39, 32.26], [8.91, 10.38, 30.36], [9.99, 8.2, 30.43], [6.33, 8.18, 28.62], [7.8, 10.06, 27.99], [3.76, 2.11, 45.99], [4.82, 4.17, 46.6], [0.63, 0.05, 44.49], [1.98, 2.11, 44.39], [3.36, 2.11, 42.38], [4.7, 0.05, 42.42], [0.65, 0.04, 40.38], [1.99, 2.1, 40.38], [3.35, 2.1, 38.36], [4.69, 0.04, 38.36], [0.65, 0.04, 36.34], [1.99, 2.1, 36.34], [3.35, 2.1, 34.32], [4.69, 0.04, 34.32], [0.66, 0.04, 32.27], [2.03, 2.06, 32.22], [3.44, 2.0, 30.13], [4.8, 0.02, 30.04], [0.25, 12.08, 27.69], [2.29, 2.37, 27.9], [9.17, 2.11, 45.99], [10.23, 4.17, 46.6], [6.04, 0.05, 44.49], [7.39, 2.11, 44.39], [8.77, 2.11, 42.38], [10.11, 0.05, 42.42], [6.06, 0.04, 40.38], [7.39, 2.1, 40.38], [8.76, 2.1, 38.36], [10.1, 0.04, 38.36], [6.06, 0.04, 36.34], [7.39, 2.1, 36.34], [8.76, 2.1, 34.32], [10.1, 0.04, 34.32], [5.91, 0.06, 32.18], [7.39, 2.06, 32.33], [8.83, 2.07, 30.37], [10.2, 0.07, 30.07], [7.7, 0.1, 27.45], [7.44, 2.24, 28.44], [3.76, 6.23, 45.99], [4.82, 8.29, 46.6], [0.63, 4.17, 44.49], [1.98, 6.23, 44.39], [3.36, 6.22, 42.38], [4.7, 4.17, 42.42], [0.65, 4.16, 40.38], [1.99, 6.22, 40.38], [3.35, 6.22, 38.36], [4.69, 4.16, 38.36], [0.65, 4.16, 36.34], [1.99, 6.22, 36.34], [3.35, 6.22, 34.32], [4.69, 4.16, 34.32], [0.73, 4.13, 32.36], [1.99, 6.24, 32.33], [3.34, 6.29, 30.29], [4.57, 4.18, 30.45], [1.15, 4.27, 28.73], [2.15, 6.31, 28.17], [9.17, 6.23, 45.99], [10.23, 8.29, 46.6], [6.04, 4.17, 44.49], [7.39, 6.23, 44.39], [8.77, 6.22, 42.38], [10.11, 4.17, 42.42], [6.06, 4.16, 40.38], [7.39, 6.22, 40.38], [8.76, 6.22, 38.36], [10.1, 4.16, 38.36], [6.06, 4.16, 36.34], [7.39, 6.22, 36.34], [8.76, 6.22, 34.32], [10.1, 4.16, 34.32], [6.08, 4.12, 32.34], [7.34, 6.21, 32.38], [8.72, 6.08, 30.42], [10.19, 4.12, 30.33], [5.95, 4.18, 28.55], [7.48, 6.08, 28.37]], "largest_force_eV_per_A": 0.062}, "notes_on_the_results": {"warnings": ["SrTa₄O₁₁'s bare levels, and so the dipole, are those of its partly filled plane, and may be far from a real surface's. So may the line-up, where the crystals hardly bond.", "The joined cell has rearranged, moving an atom of Zn in ZnSe by 1.8 Å, and another search could end elsewhere.", "Alone, the slab of SrTa₄O₁₁ has rearranged, moving an atom of O by 2.9 Å. Its bare levels are that slab's, and the work is measured against it.", "The method joins the film to the table's slab again only where under 0.5 J/m² of work is left, so this joined cell is the search's own, and may not be the lowest. A lower one would have a higher work, and could have another line-up and dipole.", "The comparison with measurements had each search's own bare slabs and joined cell, so it doesn't test a work that is found this way."]}, "run_times": ["structure search with the learned potential PET-MAD and D3 (312 atoms): 1,040 s on 16 vCPUs (Intel Xeon).", "r²SCAN+rVV10 potentials and edges of a bulk crystal in our DFT code, 2 runs (2 to 32 atoms): 5 to 9 s each on 16 vCPUs (AMD EPYC, Intel Xeon).", "HSE06 band edges of a bulk crystal in our DFT code (32 atoms): 24 s on 60 vCPUs (AMD EPYC).", "HSE06 band edges of a bulk crystal in our DFT code (2 atoms): 6 s on 16 vCPUs (AMD EPYC).", "r²SCAN+rVV10 relaxation of a slab in our DFT code, 8 runs (120 to 312 atoms): 70 to 3,902 s each on 16 vCPUs (AMD EPYC).", "r²SCAN+rVV10 single point of a slab in our DFT code, 7 runs (120 to 312 atoms): 52 to 631 s each on 16 vCPUs (AMD EPYC).", "r²SCAN+rVV10 single point of the table's slab in our DFT code (192 atoms): 276 s on 16 vCPUs (Intel Xeon).", "HSE06 band edges of SrTa₄O₁₁, at listed points and over the zone, in our DFT code (32 atoms): 130 s on 16 vCPUs (Intel Xeon).", "HSE06 band edges of ZnSe, at listed points and over the zone, in our DFT code (2 atoms): 10 s on 16 vCPUs (Intel Xeon)."]}